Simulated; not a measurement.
{"reaction": "NH3 + cyclo[NHSiH2NHSiH2] → NH2SiH2NHSiH2NH2", "site": "cyclo[NHSiH2NHSiH2] stands for a silazane ring of two Si. The surface is silicon nitride.", "what": "Exchange, which opens the ring. It breaks H–N and Si–N, and makes H–N and Si–N.", "about": "In area-selective deposition, unwanted growth often starts at a few sites or flaws of the surface that should stay bare. This is one first reaction at such a site, of a precursor, a fragment of one, an inhibitor, a co-reactant or a by-product. The second reactant is a small molecule that stands for one site of a surface, and its other groups only cap the bonds that would go on into the solid. It's free in the gas, so it lacks the solid's stiffness, crowding and neighbouring sites, and a cap that bends round and binds can set a value or a trend. Each molecule is taken as a monomer, though some dimerise, as many of Al's do. The entropies and rates are those of two free molecules, so they don't give a chance of sticking to a surface. The reaction was listed by rule, so the same pair may react faster in another way, and its molecules may never have been made. A complex may be held by a cap, and needn't be the lowest. Formulas show which atoms were joined at the start, and no multiple bonds.", "method": {"program": "PySCF 2.15.1, in Gaussian basis sets with density fitting. Elements beyond Kr have scalar-relativistic core potentials, and lighter ones no relativity.", "search": "The learned potential OrbMol-v2 searched each molecule's shapes, conformers and spins. It sought the path from random guesses with the bonds half made, and by drawing the free molecules together, and followed each saddle down on both sides. Isomers of one complex are taken to interconvert freely.", "structures": "The lowest few forms of each molecule and the lowest path's saddles were relaxed in ωB97X-D3(BJ), in def2-TZVP with def2-SVP on C and H. So were that path's intermediates, and the reactants' complex and the deepest one where the potential binds them by over 34 kJ/mol, in one whole spin. That functional also gave the harmonic vibrations (by finite differences), the dipoles, the Mayer bond orders and the Hirshfeld charges, whose free atoms are spherical, spin-restricted Hartree–Fock ones.", "energies": "Single points on those structures in def2-TZVPD, with no counterpoise correction. ωB97M-V is the main method, and each molecule has the spin that is lowest in it. Open shells are unrestricted, and so is a singlet saddle, pair's complex or molecule with a partly filled d shell, where ωB97X-D3(BJ) finds that lower. Those states were tested for stability only in that functional, from which the others start. The d⁰ molecules of Cr, Ru and Os were tested too, unless a doubt says otherwise, but are taken as open shells only where all four functionals prefer that by 8 kJ/mol or more, since exact exchange favours it. Other singlet molecules are restricted and untested. r²SCAN has no exact exchange, and usually puts barriers too low. Spin–orbit coupling is left out, but for the levels of free O, OH and halogen atoms, which are from separate first-order PBE0 runs in our DFT code.", "CCSD(T)": "On restricted Hartree–Fock orbitals with a frozen core, in def2-TZVPP, plus MP2's change on going to def2-QZVPP. It isn't extrapolated to a complete basis. Transition metals' outer s and p shells, and the d shells of Ga to Br and In to I, are correlated in these valence bases with no counterpoise correction, which overbinds their saddles and complexes (by up to 26 kJ/mol, or 39%, in a few tests in MP2).", "thermal_terms": "Ideal gases at 1 bar, of rigid rotors with unscaled harmonic vibrations, each in one conformer. The entropy of modes under about 100 cm⁻¹ is damped by Grimme's formula. All the methods share these terms.", "rates": "Transition-state theory from the free reactants over each saddle, with Eckart's tunnelling. That is in series with their meeting, as hard spheres 5 Å across, and with the products' parting, by detailed balance with such a meeting (or for a single product, with its falling apart at kT/h). They're forward rates, in the limit of high pressure, with any complex in a steady state. An error of 10 kJ/mol changes one eightfold at 300 °C. The shared entropies' error can be tenfold too, and isn't in the spread."}, "known_errors": ["Against measurements on small molecules, ωB97M-V missed three of our five marks. Its reaction enthalpies are off by 7 kJ/mol on average (8%) in 27 cases with no transition metal, which passed, and by 20 (24%) in 14 with one, which missed. Its 16 rates of abstraction are off threefold on average, which passed. Its 12 other rates are off twentyfold, and their changes between like cases by 106%, which missed. The worst are its only two of transition metals: Ti(NMe2)4 with NH3 is ten million times too slow, for no known reason, and Fe(CO)4 with H2, which changes spin, 20,000 times too fast. Its 20 activation energies are off by 7 kJ/mol (42%), which missed. In that order CCSD(T), which lacks that Ti case, is off by 6%, 16%, elevenfold, eightfold and 21%. Four more cases have no calculated rate. Nearly all the rates are of silanes and germanes, and none is of Mo, W, Ru, Rh or Ir, nor of an exchange between centres, a silylation, an addition to an oxo or a transfer of O.", "In 47 random cases with a rate, most of them small, a separate search from other random starts gave one over ten times higher in 1 (2%), by 300,000 times, and over ten times lower in 2.", "DFT refines only the potential's lowest saddle for a stage, unless that fails. ", "No site's model was checked against a measurement on a surface. So a small difference between two sites may be chance."], "molecules": {"NH3": {"spin": "singlet", "reacting_bonds": ["H–N 1.01 Å, order 1.00"], "dipole_D": 1.7, "symmetry_number": 3}, "cyclo[NHSiH2NHSiH2]": {"spin": "singlet", "reacting_bonds": ["Si–N 1.73 Å, order 1.05"], "charges_e": ["Si +0.42"], "dipole_D": 0.0, "symmetry_number": 4}, "NH2SiH2NHSiH2NH2": {"spin": "singlet", "reacting_bonds": ["H–N 1.01 Å, order 0.95", "Si–N 1.72 Å, order 1.15"], "charges_e": ["Si +0.40"], "dipole_D": 1.36, "symmetry_number": 1}}, "the_parted_bond_in_the_product": "H–N 3.27 Å, order 0.00", "reaction_enthalpy_at_298_K_kJ_mol": {"ωB97M-V": -88.6, "PW6B95-D3(BJ)": -79.5, "PBE0-D3(BJ)": -87.8, "r²SCAN-D4": -90.6, "CCSD(T)": -87.1, "range": "11.1 kJ/mol, 13% of their mean size", "signs": "agree"}, "of_which_zero_point_kJ_mol": 6.9, "reaction_entropy_at_298_K_J_mol_K": -111.2, "ωB97M-V_reaction_free_energy_at_1_bar_kJ_mol": {"100 °C": -46.7, "200 °C": -35.0, "300 °C": -23.5, "400 °C": -12.1}, "paths": [{"whole_spin": "singlet", "tries": 192, "path": "The lowest found. A lower one may exist.", "stages": [{"saddle_between": "the reactants' complex and the product, by descents in DFT", "imaginary_mode_cm-1": "1001i", "enthalpy_over_the_free_reactants_at_298_K_kJ_mol": {"ωB97M-V": 61.9, "PW6B95-D3(BJ)": 62.5, "PBE0-D3(BJ)": 48.2, "r²SCAN-D4": 46.7, "CCSD(T)": 64.8, "range": "18.1 kJ/mol, 32% of their mean size", "signs": "agree"}, "of_which_zero_point_kJ_mol": 2.6, "entropy_at_298_K_J_mol_K": -149.2, "parting": ["H–N 1.17 Å, order 0.65", "Si–N 2.18 Å, order 0.49"], "forming": ["H–N 1.46 Å, order 0.31", "Si–N 1.88 Å, order 0.76"], "charge_on_the_first_reactants_atoms_e": 0.23, "structure_Å": "N 0.00 0.00 0.00; H 0.41 0.63 -0.68; H 0.52 -0.87 0.00; H -1.17 -0.05 -0.03; N -1.03 -0.31 2.84; H -0.53 -0.75 3.60; Si -2.64 -0.51 2.24; H -3.71 0.09 3.08; H -2.99 -1.95 2.08; N -2.26 0.38 0.83; H -2.88 1.11 0.52; Si -0.30 0.75 1.70; H -0.52 2.21 1.54; H 1.13 0.72 2.18"}]}], "rates": {"°C": [100, 200, 300, 400], "log10_rate_constant_cm3_per_molecule_and_s": {"ωB97M-V": [-22.6, -20.7, -19.4, -18.4], "PW6B95-D3(BJ)": [-22.6, -20.7, -19.4, -18.5], "PBE0-D3(BJ)": [-20.6, -19.1, -18.1, -17.4], "r²SCAN-D4": [-20.4, -19.0, -18.0, -17.2], "CCSD(T)": [-23.0, -21.0, -19.6, -18.6], "range": [2.6, 2.0, 1.6, 1.4]}, "ωB97M-V_log10_chance_per_collision": [-13.3, -11.5, -10.2, -9.3], "ωB97M-V_limited_at_300_°C_by": "a saddle", "ωB97M-V_tunnelling_factor_at_the_highest_saddle": [2.0, 1.5, 1.3, 1.2]}, "doubts": ["Some of these results are doubtful; see the notes after them."], "notes_on_the_results": {"doubts": ["cyclo[NHSiH2NHSiH2] has an imaginary mode, of 164i cm⁻¹, which is counted as real. A lower structure may lie near."]}, "run_times": ["search over shapes, conformers and spins, with the learned potential OrbMol-v2, 3 runs (4 to 14 atoms): 12 to 62 s each on 4 vCPUs (AMD EPYC).", "ωB97X-D3(BJ) relaxations and vibrations, and single points in four functionals, in PySCF (4 atoms): 16 s on 4 vCPUs (AMD EPYC).", "ωB97X-D3(BJ) relaxations and vibrations, and single points in four functionals, in PySCF, 2 runs (10 to 14 atoms): 187 to 493 s each on 8 vCPUs (AMD EPYC).", "search for a reaction's path, with the learned potential OrbMol-v2, 2 runs (14 atoms): 190 to 666 s each on 16 vCPUs (AMD EPYC, Intel Xeon).", "ωB97X-D3(BJ) saddle search and vibrations, and single points in four functionals, in PySCF (14 atoms): 620 s on 8 vCPUs (AMD EPYC).", "CCSD(T) in a triple-zeta basis, and MP2 in that and a quadruple-zeta one, in PySCF, 2 runs (14 atoms): 486 to 722 s each on 16 vCPUs (Intel Xeon).", "CCSD(T) in a triple-zeta basis, and MP2 in that and a quadruple-zeta one, in PySCF (4 atoms): 8 s on 4 vCPUs (AMD EPYC).", "CCSD(T) in a triple-zeta basis, and MP2 in that and a quadruple-zeta one, in PySCF (10 atoms): 264 s on 8 vCPUs (AMD EPYC)."]}